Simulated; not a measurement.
{"material": "amorphous Si₅₉Al₄₁ oxynitride with 22% N", "family": "silicate, aluminate and oxynitride glasses", "design": {"Al": 41, "Mg": 0, "Sr": 0, "La": 0, "Y": 0, "Sc": 0, "Ta": 0, "Ti": 0, "nitrogen": 22}, "nominal_atomic_percent": {"Si": 22.54, "Al": 15.67, "O": 48.2, "N": 13.59}, "method": "One small cell of this glass, which a learned potential quenched from the melt. r²SCAN in the DFT code relaxed the atoms without spin, in a cell whose volume the potential had set, and HSE06 was run on the result. A gap lies between a cell's highest filled and lowest empty levels at Γ, so tail and defect states count. The formation energy is from the elements' crystals and O₂ and N₂ molecules, with no correction. The quench is many orders of magnitude faster than any real melt's, and the glass has no hydrogen or pores, so a deposited film may be denser or lighter. This composition may crystallise, unmix or lose nitrogen when it is really melted.", "check_against_measurements": "None of these values has been checked against measurements.", "atoms_in_the_cell": {"Al": 13, "N": 11, "O": 39, "Si": 18}, "shows_crystalline_order": false, "formation_energy_ev_per_atom": -2.508, "r2scan_gap_ev": 3.815, "hse06_gap_ev": 4.762, "relaxation": {"converged": true, "steps": 9, "energy_change_ev": -0.083, "largest_force_left_ev_per_angstrom": 0.047}, "structure_from_the_learned_potential": {"cubic_cell_side_angstrom": 10.065, "positions_angstrom": {"Al": [[4.975, 6.691, 0.219], [3.116, 5.071, 5.45], [2.856, 2.898, 2.801], [2.273, 7.711, 5.268], [8.515, 6.479, 0.811], [5.253, 6.11, 7.012], [1.282, 0.685, 5.051], [2.231, 3.133, 8.033], [9.109, 8.729, 7.022], [6.907, 9.262, 3.164], [9.656, 1.489, 7.657], [7.013, 4.856, 9.296], [8.135, 1.986, 5.561]], "N": [[6.858, 5.614, 7.664], [1.622, 4.896, 8.681], [2.747, 6.492, 6.564], [0.925, 9.968, 3.386], [9.988, 2.022, 5.799], [1.655, 9.521, 0.493], [5.164, 0.658, 6.548], [8.731, 5.993, 2.614], [5.225, 9.497, 3.979], [0.635, 7.272, 4.39], [3.508, 7.138, 3.953]], "O": [[7.84, 1.405, 7.306], [3.112, 4.57, 3.668], [4.993, 2.39, 4.385], [2.368, 1.524, 7.091], [4.081, 3.24, 1.633], [8.503, 8.772, 3.517], [8.897, 4.98, 9.721], [7.995, 6.041, 5.202], [7.176, 0.931, 4.511], [6.3, 4.761, 3.599], [0.335, 2.775, 8.598], [7.16, 3.383, 5.58], [9.287, 4.567, 7.171], [3.632, 2.917, 9.013], [9.614, 0.472, 0.994], [5.304, 7.458, 5.911], [2.035, 3.874, 6.238], [4.471, 8.543, 0.254], [4.869, 1.151, 0.44], [7.442, 9.072, 6.725], [6.654, 9.458, 1.462], [9.795, 9.843, 8.391], [3.97, 6.116, 1.458], [1.726, 1.975, 1.823], [4.819, 4.665, 5.832], [1.456, 5.901, 2.314], [3.474, 9.603, 8.335], [10.051, 9.422, 5.679], [9.248, 7.07, 7.307], [2.216, 7.501, 9.142], [6.054, 3.536, 9.873], [6.719, 6.288, 0.363], [9.285, 7.92, 0.18], [6.352, 7.31, 3.449], [6.38, 9.855, 8.938], [0.32, 4.459, 4.262], [4.304, 6.149, 8.647], [2.644, 9.532, 5.727], [2.013, 2.272, 4.341]], "Si": [[7.391, 6.004, 3.696], [5.822, 3.78, 4.818], [0.94, 3.262, 5.17], [2.902, 8.865, 9.639], [5.53, 0.845, 4.834], [9.98, 8.776, 4.07], [4.645, 2.781, 0.2], [10.033, 9.324, 10.023], [3.465, 0.332, 6.945], [1.04, 0.531, 1.798], [2.583, 6.208, 8.223], [0.005, 4.463, 8.609], [5.65, 9.844, 0.308], [5.014, 7.854, 4.379], [3.05, 6.007, 2.739], [0.217, 5.918, 3.42], [6.629, 0.191, 7.411], [8.285, 5.854, 6.812]]}}, "structure_relaxed_by_dft": {"cubic_cell_side_angstrom": 10.065, "positions_angstrom": {"Al": [[4.976, 6.687, 0.223], [3.128, 5.104, 5.42], [2.818, 2.911, 2.767], [2.256, 7.708, 5.277], [8.521, 6.464, 0.796], [5.267, 6.116, 7.012], [1.276, 0.709, 5.06], [2.241, 3.126, 8.03], [9.121, 8.717, 7.04], [6.893, 9.151, 3.112], [9.662, 1.49, 7.665], [7.003, 4.837, 9.284], [8.13, 2.032, 5.588]], "N": [[6.87, 5.614, 7.662], [1.645, 4.893, 8.697], [2.756, 6.498, 6.572], [0.909, 9.987, 3.401], [9.983, 2.048, 5.809], [1.654, 9.518, 0.524], [5.168, 0.634, 6.529], [8.727, 6.005, 2.607], [5.247, 9.491, 3.957], [0.617, 7.293, 4.399], [3.502, 7.104, 3.983]], "O": [[7.855, 1.413, 7.323], [3.076, 4.571, 3.643], [5.013, 2.378, 4.382], [2.37, 1.524, 7.044], [4.062, 3.249, 1.618], [8.497, 8.785, 3.527], [8.891, 4.973, 9.707], [7.998, 6.041, 5.199], [7.198, 0.953, 4.574], [6.306, 4.743, 3.597], [0.361, 2.774, 8.596], [7.143, 3.415, 5.618], [9.3, 4.563, 7.17], [3.642, 2.874, 9.002], [9.599, 0.439, 1.023], [5.321, 7.469, 5.916], [2.041, 3.901, 6.234], [4.466, 8.536, 0.241], [4.873, 1.14, 0.495], [7.459, 9.057, 6.75], [6.667, 9.383, 1.415], [9.8, 9.84, 8.41], [3.956, 6.121, 1.454], [1.708, 1.982, 1.775], [4.815, 4.675, 5.818], [1.443, 5.938, 2.306], [3.443, 9.637, 8.347], [10.053, 9.441, 5.7], [9.273, 7.054, 7.292], [2.2, 7.509, 9.133], [6.038, 3.527, 9.866], [6.719, 6.276, 0.357], [9.31, 7.903, 0.183], [6.342, 7.293, 3.444], [6.366, 9.871, 8.929], [0.329, 4.487, 4.265], [4.307, 6.139, 8.649], [2.661, 9.525, 5.722], [1.977, 2.29, 4.311]], "Si": [[7.39, 5.986, 3.697], [5.821, 3.775, 4.82], [0.944, 3.291, 5.176], [2.886, 8.869, 9.649], [5.572, 0.839, 4.821], [9.965, 8.801, 4.096], [4.642, 2.767, 0.199], [10.042, 9.316, 10.049], [3.475, 0.33, 6.936], [1.027, 0.539, 1.815], [2.589, 6.215, 8.23], [0.026, 4.463, 8.608], [5.646, 9.835, 0.3], [5.004, 7.849, 4.392], [3.033, 6.021, 2.735], [0.211, 5.947, 3.42], [6.634, 0.188, 7.396], [8.294, 5.847, 6.806]]}}, "run_times": ["a learned potential's quench at 7 K/ps in LAMMPS, 4 melts to a run, 4 runs (398 to 403 atoms): 2,963 to 3,279 s each on 4 vCPUs (Intel Xeon).", "a learned potential's quench of 6 small cells in LAMMPS (81 atoms): 175 s on 4 vCPUs (Intel Xeon).", "r²SCAN relaxation, 6 runs (79 to 81 atoms): 22 to 72 s each on 16 vCPUs (AMD EPYC, Intel Xeon).", "r²SCAN single point, 6 runs (79 to 81 atoms): 5 to 12 s each on 16 vCPUs (AMD EPYC, Intel Xeon).", "HSE06 single point, 6 runs (79 to 81 atoms): 13 to 32 s each on 16 vCPUs (Intel Xeon)."]}